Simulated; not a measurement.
{"series": "The clean faces of CuAl in C2/m (12)", "what_changes": "the face and its ending", "about": "These values are gathered from the members' own records, and the series may have further members that aren't given here. A pair of members is compared in the methods that have both. The methods disagree on it if two put it in opposite orders, each by more than any stated margin, and it's otherwise too close to tell if one is within that margin. Signs are counted likewise. A percentage is null where the mean size is within the margin. Agreement between methods doesn't show that they're right.", "quantities": [{"quantity": "the surface energy, in J/m²", "methods_and_checks": ["Plane-wave PAW DFT, with no Hubbard U or spin–orbit coupling. rev-vdW-DF2 made the structures, and the other functionals are single points on those. Each energy had a search for lower electronic states, and is extrapolated to no smearing. optB88-vdW is close kin to rev-vdW-DF2, so their agreement shows little, and RPBE has no dispersion, which leaves layered and molecular crystals strained or unbound. Each slab is at least 12 Å thick, with the same ending on both sides and its middle held, and was shaken and relaxed in the face's smallest cell, so no larger reconstruction was searched. optB88-vdW and RPBE have spin on a slab only where rev-vdW-DF2 found a moment. Only up to nine faces with the smallest cells were tried, and none whose two sides can't be alike. Surface energies are at the middle of the range of chemical potentials, whose limits are where the film lies beside its neighbours among the solids that were calculated, by each functional's static energies. The indices are those of a cell with sides of 12.064, 4.085 and 6.914 Å. It's monoclinic, with β = 124.9°. These surface energies and work functions haven't been checked against measurements."], "members": [{"member": "(001), ending 6, whose outer planes as cut, with their depths in Å, are AlCu 0.0; Al 0.1; Cu 1.3; Cu 1.4", "rev-vdW-DF2": 1.31, "r²SCAN+rVV10": 1.46, "optB88-vdW": 1.22, "RPBE": 1.03}, {"member": "(100), ending 6, whose outer planes as cut, with their depths in Å, are Al 0.0; Cu 0.1; AlCu 1.2; Cu 2.3", "rev-vdW-DF2": 1.43, "r²SCAN+rVV10": 1.65, "optB88-vdW": 1.32, "RPBE": 1.14}, {"member": "(110), ending 3, whose outer planes as cut, with their depths in Å, are Al 0.0; Al 0.5; Al 0.9; Cu 1.4", "note": "Its atoms moved far, so it's no longer the ending that was cut.", "rev-vdW-DF2": 1.43, "r²SCAN+rVV10": 1.64, "optB88-vdW": 1.32, "RPBE": 1.16}, {"member": "(201), ending 3, whose outer planes as cut, with their depths in Å, are AlCu 0.0; Al 0.1; Cu2 0.7; Cu 0.8", "rev-vdW-DF2": 1.44, "r²SCAN+rVV10": 1.67, "optB88-vdW": 1.34, "RPBE": 1.13}, {"member": "(100), ending 9, whose outer planes as cut, with their depths in Å, are Cu 0.0; Al 0.1; Al 0.5; Cu 1.3", "rev-vdW-DF2": 1.49, "r²SCAN+rVV10": 1.68, "optB88-vdW": 1.39, "RPBE": 1.23}, {"member": "(111), ending 1, whose outer planes as cut, with their depths in Å, are Al2 0.0; Cu2 0.4; Al2 0.7; Cu 1.5", "rev-vdW-DF2": 1.49, "r²SCAN+rVV10": 1.71, "optB88-vdW": 1.38, "RPBE": 1.21}, {"member": "(001), ending 2, whose outer planes as cut, with their depths in Å, are Al 0.0; Al 0.2; Al 0.4; Cu 1.7", "rev-vdW-DF2": 1.5, "r²SCAN+rVV10": 1.76, "optB88-vdW": 1.39, "RPBE": 1.27}, {"member": "(310), ending 3, whose outer planes as cut, with their depths in Å, are Al 0.0; Al 0.1; Al 0.2; Cu 0.5", "rev-vdW-DF2": 1.5, "r²SCAN+rVV10": 1.74, "optB88-vdW": 1.38, "RPBE": 1.21}, {"member": "(201), ending 2, whose outer planes as cut, with their depths in Å, are Al 0.0; Al 0.7; AlCu 0.8; Cu3 1.5", "rev-vdW-DF2": 1.53, "r²SCAN+rVV10": 1.78, "optB88-vdW": 1.41, "RPBE": 1.23}, {"member": "(111), ending 5, whose outer planes as cut, with their depths in Å, are AlCu 0.0; Cu 0.3; Al2 1.1; Cu2 1.4", "rev-vdW-DF2": 1.54, "r²SCAN+rVV10": 1.81, "optB88-vdW": 1.42, "RPBE": 1.25}, {"member": "(100), ending 1, whose outer planes as cut, with their depths in Å, are Al 0.0; Al 0.3; Cu 1.2; Cu 1.3", "rev-vdW-DF2": 1.55, "r²SCAN+rVV10": 1.79, "optB88-vdW": 1.42, "RPBE": 1.35}, {"member": "(310), ending 2, whose outer planes as cut, with their depths in Å, are Cu 0.0; Al2 0.4; Al 0.5; Cu 0.9", "rev-vdW-DF2": 1.55, "r²SCAN+rVV10": 1.8, "optB88-vdW": 1.43, "RPBE": 1.23}, {"member": "(110), ending 1, whose outer planes as cut, with their depths in Å, are Al 0.0; Cu 0.4; Al 0.8; Al 1.3", "note": "Its atoms moved far, so it's no longer the ending that was cut.", "rev-vdW-DF2": 1.56, "r²SCAN+rVV10": 1.79, "optB88-vdW": 1.43, "RPBE": 1.3}, {"member": "(110), ending 4, whose outer planes as cut, with their depths in Å, are Al 0.0; Al 0.5; Cu 0.9; Al 1.3", "rev-vdW-DF2": 1.58, "r²SCAN+rVV10": 1.85, "optB88-vdW": 1.46, "RPBE": 1.31}, {"member": "(310), ending 6, whose outer planes as cut, with their depths in Å, are Al 0.0; Cu 0.3; Al 0.7; Cu 0.9", "rev-vdW-DF2": 1.58, "r²SCAN+rVV10": 1.85, "optB88-vdW": 1.46, "RPBE": 1.29}, {"member": "(001), ending 3, whose outer planes as cut, with their depths in Å, are Al 0.0; Al 0.2; Cu2 1.5; AlCu 2.8", "rev-vdW-DF2": 1.59, "r²SCAN+rVV10": 1.87, "optB88-vdW": 1.46, "RPBE": 1.36}, {"member": "(100), ending 5, whose outer planes as cut, with their depths in Å, are Al 0.0; Al 0.3; Cu 0.5; AlCu 1.5", "rev-vdW-DF2": 1.59, "r²SCAN+rVV10": 1.83, "optB88-vdW": 1.48, "RPBE": 1.36}, {"member": "(310), ending 8, whose outer planes as cut, with their depths in Å, are Al 0.0; Cu 0.2; Cu 0.5; Al2 0.9", "rev-vdW-DF2": 1.59, "r²SCAN+rVV10": 1.84, "optB88-vdW": 1.48, "RPBE": 1.28}, {"member": "(110), ending 5, whose outer planes as cut, with their depths in Å, are Al 0.0; Cu 0.5; Al 0.8; Cu 1.0", "rev-vdW-DF2": 1.6, "r²SCAN+rVV10": 1.88, "optB88-vdW": 1.48, "RPBE": 1.28}, {"member": "(110), ending 7, whose outer planes as cut, with their depths in Å, are Al 0.0; Cu 0.2; Cu 0.6; Cu 1.0", "rev-vdW-DF2": 1.6, "r²SCAN+rVV10": 1.87, "optB88-vdW": 1.5, "RPBE": 1.25}, {"member": "(111), ending 6, whose outer planes as cut, with their depths in Å, are Cu 0.0; Al 0.7; Al 0.8; Cu2 1.1", "rev-vdW-DF2": 1.6, "r²SCAN+rVV10": 1.86, "optB88-vdW": 1.49, "RPBE": 1.28}, {"member": "(310), ending 1, whose outer planes as cut, with their depths in Å, are Cu 0.0; Cu 0.3; Al 0.6; Al 0.7", "rev-vdW-DF2": 1.61, "r²SCAN+rVV10": 1.88, "optB88-vdW": 1.49, "RPBE": 1.27}, {"member": "(111), ending 4, whose outer planes as cut, with their depths in Å, are Cu 0.0; AlCu 0.3; Cu 0.7; Al2 1.4", "rev-vdW-DF2": 1.62, "r²SCAN+rVV10": 1.9, "optB88-vdW": 1.5, "RPBE": 1.28}, {"member": "(110), ending 10, whose outer planes as cut, with their depths in Å, are Cu 0.0; Al 0.2; Cu 0.6; Al 1.0", "rev-vdW-DF2": 1.64, "r²SCAN+rVV10": 1.92, "optB88-vdW": 1.52, "RPBE": 1.36}, {"member": "(310), ending 7, whose outer planes as cut, with their depths in Å, are Cu 0.0; Al 0.3; Cu 0.6; Cu 0.8", "rev-vdW-DF2": 1.66, "r²SCAN+rVV10": 1.96, "optB88-vdW": 1.54, "RPBE": 1.33}, {"member": "(110), ending 2, whose outer planes as cut, with their depths in Å, are Cu 0.0; Al 0.5; Al 0.9; Al 1.4", "rev-vdW-DF2": 1.7, "r²SCAN+rVV10": 1.98, "optB88-vdW": 1.57, "RPBE": 1.41}, {"member": "(100), ending 2, whose outer planes as cut, with their depths in Å, are Al 0.0; Cu 0.9; Cu 1.0; Al 1.9", "rev-vdW-DF2": 1.71, "r²SCAN+rVV10": 1.96, "optB88-vdW": 1.58, "RPBE": 1.37}, {"member": "(201), ending 1, whose outer planes as cut, with their depths in Å, are AlCu 0.0; Al 0.1; Al 0.8; Al2Cu 1.6", "rev-vdW-DF2": 1.71, "r²SCAN+rVV10": 2.02, "optB88-vdW": 1.58, "RPBE": 1.46}, {"member": "(111), ending 3, whose outer planes as cut, with their depths in Å, are Al2 0.0; Cu 0.8; AlCu 1.1; Cu 1.4", "rev-vdW-DF2": 1.71, "r²SCAN+rVV10": 1.99, "optB88-vdW": 1.59, "RPBE": 1.41}, {"member": "(310), ending 5, whose outer planes as cut, with their depths in Å, are Cu 0.0; Al 0.2; Cu 0.6; Al 0.9", "rev-vdW-DF2": 1.71, "r²SCAN+rVV10": 2.02, "optB88-vdW": 1.58, "RPBE": 1.39}, {"member": "(001), ending 1, whose outer planes as cut, with their depths in Å, are Cu 0.0; Cu 0.1; Al 1.3; Al 1.5", "rev-vdW-DF2": 1.72, "r²SCAN+rVV10": 1.99, "optB88-vdW": 1.6, "RPBE": 1.37}, {"member": "(001), ending 5, whose outer planes as cut, with their depths in Å, are Cu 0.0; Cu 0.1; Al 1.3; AlCu 1.4", "rev-vdW-DF2": 1.72, "r²SCAN+rVV10": 2.03, "optB88-vdW": 1.6, "RPBE": 1.34}, {"member": "(110), ending 6, whose outer planes as cut, with their depths in Å, are Cu 0.0; Al 0.4; Cu 0.6; Cu 1.0", "rev-vdW-DF2": 1.72, "r²SCAN+rVV10": 2.03, "optB88-vdW": 1.61, "RPBE": 1.34}, {"member": "(100), ending 4, whose outer planes as cut, with their depths in Å, are Cu 0.0; Al 0.9; Al 1.2; Cu 1.3", "rev-vdW-DF2": 1.73, "r²SCAN+rVV10": 2.02, "optB88-vdW": 1.62, "RPBE": 1.4}, {"member": "(110), ending 9, whose outer planes as cut, with their depths in Å, are Cu 0.0; Cu 0.4; Al 0.6; Cu 1.0", "rev-vdW-DF2": 1.79, "r²SCAN+rVV10": 2.1, "optB88-vdW": 1.66, "RPBE": 1.46}, {"member": "(111), ending 2, whose outer planes as cut, with their depths in Å, are Cu2 0.0; Al 0.3; Al 0.4; Cu 1.1", "rev-vdW-DF2": 1.79, "r²SCAN+rVV10": 2.11, "optB88-vdW": 1.66, "RPBE": 1.46}, {"member": "(310), ending 4, whose outer planes as cut, with their depths in Å, are Cu 0.0; Cu 0.3; Al 0.5; Cu 0.8", "rev-vdW-DF2": 1.79, "r²SCAN+rVV10": 2.11, "optB88-vdW": 1.66, "RPBE": 1.44}, {"member": "(001), ending 4, whose outer planes as cut, with their depths in Å, are Al 0.0; Cu 1.2; Cu 1.3; Al2Cu 2.6", "rev-vdW-DF2": 1.85, "r²SCAN+rVV10": 2.2, "optB88-vdW": 1.72, "RPBE": 1.57}, {"member": "(100), ending 8, whose outer planes as cut, with their depths in Å, are AlCu 0.0; Cu 1.1; Al 1.2; Al 1.5", "rev-vdW-DF2": 1.91, "r²SCAN+rVV10": 2.24, "optB88-vdW": 1.79, "RPBE": 1.6}, {"member": "(110), ending 8, whose outer planes as cut, with their depths in Å, are Cu 0.0; Cu 0.4; Cu 0.8; Al 1.0", "rev-vdW-DF2": 1.92, "r²SCAN+rVV10": 2.27, "optB88-vdW": 1.8, "RPBE": 1.53}, {"member": "(201), ending 4, whose outer planes as cut, with their depths in Å, are Cu2 0.0; Cu 0.1; AlCu 0.7; Al 0.8", "rev-vdW-DF2": 1.92, "r²SCAN+rVV10": 2.28, "optB88-vdW": 1.79, "RPBE": 1.57}, {"member": "(100), ending 3, whose outer planes as cut, with their depths in Å, are Cu 0.0; Cu 0.2; Al 1.0; Al 1.3", "rev-vdW-DF2": 2.03, "r²SCAN+rVV10": 2.37, "optB88-vdW": 1.91, "RPBE": 1.64}, {"member": "(100), ending 7, whose outer planes as cut, with their depths in Å, are Cu 0.0; AlCu 1.1; Cu 2.2; Al 2.3", "rev-vdW-DF2": 2.06, "r²SCAN+rVV10": 2.43, "optB88-vdW": 1.93, "RPBE": 1.69}], "agreement": {"margin": 0.03, "all methods": {"on_each_member's_sign": {"agree": 43, "disagree": 0}, "on_each_pair's_order": {"agree": 692, "disagree": 24, "too_close_to_tell": 187}}, "r²SCAN+rVV10 against rev-vdW-DF2": {"on_each_member's_sign": {"agree": 43, "disagree": 0}, "on_each_pair's_order": {"agree": 773, "disagree": 0, "too_close_to_tell": 130}, "mean_difference": 0.276, "mean_absolute_difference_as_percent_of_the_mean_size": 16.7, "mean_absolute_difference_in_changes_between_members_as_percent_of_their_mean_size": 28.8}, "optB88-vdW against rev-vdW-DF2": {"on_each_member's_sign": {"agree": 43, "disagree": 0}, "on_each_pair's_order": {"agree": 774, "disagree": 0, "too_close_to_tell": 129}, "mean_difference": -0.119, "mean_absolute_difference_as_percent_of_the_mean_size": 7.2, "mean_absolute_difference_in_changes_between_members_as_percent_of_their_mean_size": 6.0}, "RPBE against rev-vdW-DF2": {"on_each_member's_sign": {"agree": 43, "disagree": 0}, "on_each_pair's_order": {"agree": 705, "disagree": 9, "too_close_to_tell": 189}, "mean_difference": -0.308, "mean_absolute_difference_as_percent_of_the_mean_size": 18.6, "mean_absolute_difference_in_changes_between_members_as_percent_of_their_mean_size": 28.6}}}]}